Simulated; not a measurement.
{"material": "Ama2 Sr₂SnS₄(010) on Fd-3m Ge(110)", "family": "junctions of semiconductors and insulators", "design": {"substrate": "Ge", "film": "Sr2SnS4", "fit": 1}, "method": "One abrupt interface between two stoichiometric slabs in vacuum, at 0 K, with the film strained to the substrate. Indices are on the axes of each space group's standard setting. Each crystal was relaxed beforehand in r²SCAN+rVV10 in VASP. The learned potential PET-MAD ranked its faces and endings, and with D3 chose the arrangement, and but for magnetic metals and some other magnets set the film's thinning and inner displacements and each slab's far face, which DFT holds as they are. r²SCAN+rVV10 in our DFT code (PAW, 480 eV, dipole correction) relaxed up to 6 Å on each side of the interface, and the same atoms of each slab alone, for up to three pairs of endings. The values are those of the pair with the highest work of separation less the cost of its two cuts, which is the potential's less what the bare slabs gain in DFT. Band edges are those of the unstrained bulk crystals in HSE06, plus any spin–orbit shift from r²SCAN in VASP, lined up by the atoms' potentials in each slab's middle, and followed to the interface along any field there.", "check_against_measurements": {"summary": "The valence offsets were compared with published measurements on 103 pairs, whatever face was measured, and the conduction offsets on 40, many of them derived from measured gaps. They were 0.91 and 0.93 eV off (root mean square). Half of the valence offsets were within 0.38 eV, but 19 missed by over 1 eV, and the worst by 3.9 eV. Sorted afterwards, those with a face that is said to be made neutral by a partly filled plane, or with a warning of a field, did no better than predicting no change, and those with a gap of over 6 eV were about 1.2 eV off. The work and the dipole are unchecked. About a fifth of the library was added after this comparison: most of its magnets, ordered alloys and semimetals, every crystal of over 24 atoms, and those with Pr, Nd or a noble gas.", "properties": {"valence offset": {"bar": "missed, with a mean error in a change of 0.92 eV, against a bar of 0.35 and 1.76 for predicting no change", "least_change_taken_as_resolved": "0.95 eV"}, "conduction offset": {"bar": "missed, with a mean error in a change of 0.70 eV, against a bar of 0.35 and 1.42 for predicting no change", "least_change_taken_as_resolved": "0.95 eV"}}}, "known_limit": "Our DFT code often warns that a k-mesh, which is shifted off Γ, lacks the crystal's symmetry. For 107 bulk crystals with that warning, the HSE06 gaps were within 0.1 eV of VASP's. Its effect on the slabs is untested.", "warnings": ["Nothing tests how far the two crystals would react in time, or whether this interface could be grown. Other faces, endings or oxygen contents can give very different values."], "caution": "Some of these results are doubtful; see the notes after them.", "substrate": {"formula": "Ge", "space_group": "Fd-3m", "lattice_lengths_A": [5.658, 5.658, 5.658], "face": "(110)", "cells_in_the_ending": 1, "outer_planes_before_relaxing": "Ge₂, Ge₂ at 2.0 Å", "hse06_gap_eV": 0.67, "r2scan_rvv10_gap_without_spin_orbit_coupling_eV": 0.44, "spin_orbit_coupling_included": true, "bare_ionisation_energy_eV": 4.54, "bare_electron_affinity_eV": 3.87}, "film": {"formula": "Sr2SnS4", "space_group": "Ama2", "lattice_lengths_A": [9.994, 10.327, 7.275], "face": "(010)", "cells_in_the_ending": 1, "outer_planes_before_relaxing": "Sr, S₂ at 0.7 Å, Sr at 2.0 Å, SnS₂ at 2.3 Å (the cut goes through a plane of Sr₂, and leaves it partly filled, with Sr)", "on_the_relaxed_bare_face": "each element's outermost atom lies at a depth of 0.0 Å for Sr, 0.1 Å for S and 1.8 Å for Sn", "note": "The lattice lengths are the unstrained crystal's, and the bare levels the strained film's.", "hse06_gap_eV": 3.59, "r2scan_rvv10_gap_without_spin_orbit_coupling_eV": 3.03, "spin_orbit_coupling_included": true, "bare_ionisation_energy_eV": 5.22, "bare_electron_affinity_eV": 1.64}, "fit": "1 cell of Sr₂SnS₄(010) on 3 of Ge(110), with [001] along [1-1-2], in 67.9 Å² and 128 atoms; the film is strained by −1.9% and −4.7% in the plane and +3.1% along its normal", "values": {"valence_offset_eV": -1.79, "conduction_offset_eV": 1.12, "work_of_separation_J_per_m2": 0.92, "shortest_distance_across_A": 2.28, "interface_dipole_eV": -1.11, "alignment": "straddling (type I), with the lower conduction edge in Ge and the higher valence edge in Ge"}, "standard_errors": {}, "definitions": {"valence_offset_eV": "The film's valence edge less the substrate's.", "conduction_offset_eV": "The film's conduction edge less the substrate's.", "work_of_separation_J_per_m2": "The energy to part the interface into two relaxed slabs, with the film still strained.", "shortest_distance_across_A": "The shortest distance between an atom of the substrate and one of the film.", "interface_dipole_eV": "How far joining raises the film's levels against the substrate's, from where a common vacuum level puts them."}, "search": ["the learned potential PET-MAD, with D3's dispersion, relaxed 32 placings, and has a work of separation of 0.85 J/m² for this one", "Ge ends, before relaxing and in one cell of its face, in Ge₂, Ge₂ at 2.0 Å", "Sr₂SnS₄ ends, before relaxing and in one cell of its face, in Sr, S₂ at 0.7 Å, Sr at 2.0 Å, SnS₂ at 2.3 Å (the cut goes through a plane of Sr₂, and leaves it partly filled, with Sr)", "the far face of Ge, away from the interface, is capped with hydrogen, which the count of atoms includes"], "other_endings": [], "bonding": "shortest distance across 2.28 Å (S–Ge, the film's atom first); contacts within 1.17 times their covalent radii and 0.7 Å of both atoms' shortest: S–Ge 2.9 per nm² at 2.28–2.34 Å, Sn–Ge 1.5 per nm² at 2.85 Å, Sr–Ge 5.9 per nm² at 3.08–3.65 Å", "structure": {"cell_A": [[4.001, 5.658, 0.0], [-8.002, 5.658, 0.0], [0.0, 0.0, 57.6]], "symbols": "Ge Ge Ge Ge Ge Ge Ge Ge Ge Ge Ge Ge Ge Ge Ge Ge Ge Ge Ge Ge Ge Ge H H Ge Ge Ge Ge Ge Ge Ge Ge Ge Ge Ge Ge Ge Ge Ge Ge Ge Ge Ge Ge Ge Ge H H Ge Ge Ge Ge Ge Ge Ge Ge Ge Ge Ge Ge Ge Ge Ge Ge Ge Ge Ge Ge Ge Ge H H Sr S S Sr Sn S S S S Sn Sr S S Sr Sr S S Sr Sn S S S S Sn Sr S S Sr Sr S S Sr Sn S S S S Sn Sr S S Sr Sr S S Sr Sn S S S S Sn Sr S S Sr", "substrate_atoms": 72, "positions_from_the_learned_potential_A": [[-2.0, 9.89, 8.53], [-4.0, 8.51, 8.53], [-4.0, 7.08, 10.5], [-2.0, 5.66, 10.5], [-6.0, 4.25, 12.51], [-4.0, 8.49, 12.51], [-4.0, 7.07, 14.51], [-6.0, 5.66, 14.51], [-6.0, 4.24, 16.51], [-4.0, 8.49, 16.51], [-4.0, 7.07, 18.51], [-2.0, 5.66, 18.51], [-6.0, 4.24, 20.51], [-4.0, 8.49, 20.51], [-4.0, 7.07, 22.51], [-6.0, 5.66, 22.51], [-6.02, 4.25, 24.51], [-4.01, 8.49, 24.48], [-4.03, 7.03, 26.43], [-1.99, 5.68, 26.52], [-1.88, 9.76, 28.48], [-3.97, 8.81, 28.05], [-6.0, 5.14, 7.29], [-3.99, 7.6, 7.29], [2.0, 4.23, 8.53], [0.0, 2.85, 8.53], [0.0, 1.42, 10.5], [-6.0, 5.66, 10.5], [2.0, 4.25, 12.51], [0.0, 2.83, 12.51], [0.0, 1.41, 14.51], [2.0, 5.66, 14.51], [2.0, 4.24, 16.51], [0.0, 2.83, 16.51], [0.0, 1.41, 18.51], [-6.0, 5.66, 18.51], [2.0, 4.24, 20.51], [0.0, 2.83, 20.51], [0.0, 1.41, 22.51], [2.0, 5.66, 22.51], [2.0, 4.26, 24.54], [0.01, 2.82, 24.54], [-0.02, 1.45, 26.58], [-6.03, 5.63, 26.54], [2.07, 4.42, 28.74], [-0.01, 3.01, 28.55], [2.0, 5.14, 7.29], [0.01, 1.94, 7.29], [-2.0, 4.23, 8.53], [-4.0, 2.85, 8.53], [0.0, 7.08, 10.5], [2.0, 5.66, 10.5], [-2.0, 4.25, 12.51], [-4.0, 2.83, 12.51], [-0.0, 7.07, 14.51], [-2.0, 5.66, 14.51], [-2.0, 4.24, 16.51], [-4.0, 2.83, 16.51], [-0.0, 7.07, 18.51], [2.0, 5.66, 18.51], [-2.0, 4.24, 20.51], [-4.0, 2.83, 20.51], [-0.0, 7.07, 22.51], [-2.0, 5.66, 22.51], [-2.0, 4.25, 24.53], [-0.01, 8.49, 24.52], [0.01, 7.12, 26.55], [1.98, 5.66, 26.59], [-2.2, 4.19, 28.5], [0.02, 8.16, 28.75], [-2.0, 5.14, 7.29], [0.01, 7.6, 7.29], [-1.25, 3.93, 50.31], [-4.09, 4.14, 50.16], [1.46, 3.06, 50.21], [2.95, 5.08, 48.74], [-1.03, 8.36, 48.54], [-0.43, 6.01, 48.52], [-3.41, 8.32, 48.5], [-1.48, 2.26, 48.0], [-6.36, 5.79, 47.66], [0.92, 2.33, 47.96], [-3.35, 5.65, 47.56], [-4.38, 3.38, 46.3], [1.8, 3.78, 46.27], [0.73, 6.52, 45.56], [-3.17, 9.43, 45.51], [-2.21, 6.64, 44.91], [-0.53, 0.54, 44.77], [0.89, 2.56, 43.51], [-3.15, 5.31, 43.19], [-2.36, 3.07, 43.16], [-5.53, 5.33, 43.17], [0.47, 5.33, 42.62], [-4.36, 8.73, 42.62], [2.85, 5.32, 42.6], [-1.12, 8.22, 42.27], [-2.53, 6.19, 41.01], [-0.21, 0.98, 40.87], [-1.27, 3.73, 40.23], [-5.27, 6.56, 40.23], [-4.21, 3.81, 39.59], [1.48, 3.37, 39.45], [2.89, 5.39, 38.19], [-1.15, 8.14, 37.86], [-0.36, 5.9, 37.84], [-3.53, 8.16, 37.84], [-1.53, 2.5, 37.3], [-6.36, 5.9, 37.3], [0.85, 2.49, 37.28], [-3.12, 5.39, 36.95], [-4.53, 3.37, 35.69], [1.79, 3.81, 35.55], [0.81, 6.58, 34.89], [-3.28, 9.4, 34.85], [-2.23, 6.6, 34.18], [3.42, 6.0, 33.67], [0.67, 2.73, 33.06], [-3.15, 5.06, 32.6], [-2.43, 2.87, 32.74], [-5.53, 5.14, 32.55], [0.34, 5.38, 32.02], [-4.45, 8.68, 31.96], [2.65, 5.26, 31.4], [-1.18, 7.96, 31.64], [-2.54, 5.78, 30.17], [-0.07, 1.67, 30.4], [-5.31, 6.67, 30.08]], "relaxed_positions_A": [[-2.0, 9.89, 8.53], [-4.0, 8.51, 8.53], [-4.0, 7.08, 10.5], [-2.0, 5.66, 10.5], [-6.0, 4.25, 12.51], [-4.0, 8.49, 12.51], [-4.0, 7.07, 14.51], [-6.0, 5.66, 14.51], [-6.0, 4.24, 16.51], [-4.0, 8.49, 16.51], [-4.0, 7.07, 18.51], [-2.0, 5.66, 18.51], [-6.0, 4.24, 20.51], [-4.0, 8.49, 20.51], [-4.0, 7.07, 22.51], [-6.0, 5.66, 22.51], [-6.01, 4.25, 24.51], [-4.02, 8.49, 24.51], [-4.03, 6.98, 26.48], [-1.98, 5.66, 26.51], [-1.85, 9.76, 28.48], [-3.95, 8.89, 27.95], [-6.0, 5.14, 7.29], [-3.99, 7.6, 7.29], [2.0, 4.23, 8.53], [0.0, 2.85, 8.53], [0.0, 1.42, 10.5], [-6.0, 5.66, 10.5], [2.0, 4.25, 12.51], [0.0, 2.83, 12.51], [0.0, 1.41, 14.51], [2.0, 5.66, 14.51], [2.0, 4.24, 16.51], [0.0, 2.83, 16.51], [0.0, 1.41, 18.51], [-6.0, 5.66, 18.51], [2.0, 4.24, 20.51], [0.0, 2.83, 20.51], [0.0, 1.41, 22.51], [2.0, 5.66, 22.51], [2.0, 4.26, 24.53], [0.0, 2.83, 24.51], [-0.03, 1.46, 26.55], [-6.07, 5.63, 26.52], [2.06, 4.44, 28.7], [-0.02, 2.99, 28.52], [2.0, 5.14, 7.29], [0.01, 1.94, 7.29], [-2.0, 4.23, 8.53], [-4.0, 2.85, 8.53], [0.0, 7.08, 10.5], [2.0, 5.66, 10.5], [-2.0, 4.25, 12.51], [-4.0, 2.83, 12.51], [0.0, 7.07, 14.51], [-2.0, 5.66, 14.51], [-2.0, 4.24, 16.51], [-4.0, 2.83, 16.51], [0.0, 7.07, 18.51], [2.0, 5.66, 18.51], [-2.0, 4.24, 20.51], [-4.0, 2.83, 20.51], [0.0, 7.07, 22.51], [-2.0, 5.66, 22.51], [-2.01, 4.24, 24.51], [-0.01, 8.48, 24.51], [-0.0, 7.11, 26.52], [1.97, 5.68, 26.54], [-2.19, 4.18, 28.47], [0.03, 8.17, 28.7], [-2.0, 5.14, 7.29], [0.01, 7.6, 7.29], [-1.25, 3.94, 50.28], [-4.08, 4.16, 50.13], [1.46, 3.08, 50.18], [2.96, 5.1, 48.71], [-1.02, 8.37, 48.51], [-0.42, 6.02, 48.48], [-3.4, 8.34, 48.47], [-1.47, 2.27, 47.96], [-6.35, 5.81, 47.62], [0.92, 2.35, 47.93], [-3.34, 5.67, 47.53], [-4.37, 3.39, 46.27], [1.81, 3.8, 46.23], [0.73, 6.53, 45.52], [-3.16, 9.44, 45.47], [-2.21, 6.66, 44.88], [-0.52, 0.55, 44.74], [0.89, 2.58, 43.48], [-3.14, 5.33, 43.15], [-2.35, 3.08, 43.13], [-5.53, 5.34, 43.13], [0.48, 5.34, 42.58], [-4.35, 8.74, 42.59], [2.86, 5.33, 42.57], [-1.11, 8.24, 42.24], [-2.52, 6.21, 40.98], [-0.21, 1.0, 40.84], [-1.26, 3.75, 40.2], [-5.26, 6.57, 40.2], [-4.21, 3.83, 39.55], [1.48, 3.38, 39.42], [2.89, 5.4, 38.15], [-1.14, 8.16, 37.83], [-0.35, 5.91, 37.81], [-3.52, 8.17, 37.81], [-1.53, 2.51, 37.26], [-6.35, 5.91, 37.27], [0.86, 2.5, 37.24], [-3.11, 5.41, 36.92], [-4.52, 3.38, 35.66], [1.8, 3.83, 35.52], [0.79, 6.58, 34.84], [-3.27, 9.41, 34.8], [-2.24, 6.61, 34.13], [3.4, 6.01, 33.64], [0.7, 2.72, 33.02], [-3.15, 5.08, 32.53], [-2.42, 2.88, 32.69], [-5.53, 5.18, 32.48], [0.33, 5.36, 31.97], [-4.43, 8.69, 31.92], [2.65, 5.27, 31.36], [-1.17, 7.97, 31.6], [-2.56, 5.79, 30.12], [-0.05, 1.63, 30.35], [-5.29, 6.74, 29.97]], "largest_force_eV_per_A": 0.042}, "notes_on_the_results": {"warnings": ["Alone, the slab of Ge has states deep in its gap, as a face that isn't fully reconstructed does. Its bare levels, the dipole and the work may therefore be far from a real surface's, and so may the line-up where the crystals hardly bond.", "Sr₂SnS₄'s bare levels, and so the dipole, are those of its partly filled plane, and may be far from a real surface's. So may the line-up, where the crystals hardly bond."]}, "run_times": ["structure search with the learned potential PET-MAD and D3 (128 atoms): 207 s on 16 vCPUs (Intel Xeon).", "r²SCAN+rVV10 potentials and edges of a bulk crystal in our DFT code, 2 runs (2 to 14 atoms): 3 to 10 s each on 16 vCPUs (AMD EPYC).", "HSE06 band edges of a bulk crystal in our DFT code, 2 runs (2 to 14 atoms): 4 to 14 s each on 16 vCPUs (AMD EPYC).", "r²SCAN+rVV10 relaxation of a slab in our DFT code, 3 runs (56 to 128 atoms): 28 to 201 s each on 16 vCPUs (AMD EPYC).", "r²SCAN+rVV10 single point of a slab in our DFT code, 3 runs (56 to 128 atoms): 30 to 176 s each on 16 vCPUs (AMD EPYC)."]}